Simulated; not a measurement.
{"series": "Ordered monolayers: R–SH → RS* + H*; bare hexagonal La₂O₃(0001); 3.74 molecules per nm²", "what_changes": "the tail", "about": "These values are gathered from the members' own records, and the series may have further members that aren't given here. A pair of members is compared in the methods that have both. The methods disagree on it if two put it in opposite orders, each by more than any stated margin, and it's otherwise too close to tell if one is within that margin. Signs are counted likewise. A percentage is null where the mean size is within the margin. Agreement between methods doesn't show that they're right.", "quantities": [{"quantity": "the energy of the equation, per molecule, in eV", "methods_and_checks": ["Plane-wave PAW DFT in VASP 6.6.1, at 0 K with no vibrations. rev-vdW-DF2 relaxed the structures, and r²SCAN+rVV10, optB88-vdW and BEEF-vdW are single points on those. These calculations missed our marks against measured monolayers, as their changes of work function are off by 69 to 87%, mostly too negative, and their energies are unchecked. A second, harder search of 55 random layers found a packing over 0.1 eV lower for 3 of them, by up to 0.3 eV (16%). It moved their changes of work function, which depend strongly on the packing, by about 0.14 eV (12%) on average, and by up to 1.6 eV."], "members": [{"member": "R = butyl", "note": "One of the face's O has moved by 2.4 Å under the layer, and the values include that change of the face.", "rev-vdW-DF2": -1.63, "r²SCAN+rVV10": -1.85, "optB88-vdW": -1.79, "BEEF-vdW": -1.31}, {"member": "R = phenyl", "note": "One of the face's O has moved by 2.4 Å under the layer, and the values include that change of the face.", "rev-vdW-DF2": -1.74, "r²SCAN+rVV10": -1.97, "optB88-vdW": -1.9, "BEEF-vdW": -1.42}, {"member": "R = octyl", "note": "One of the face's O has moved by 2.4 Å under the layer, and the values include that change of the face.", "rev-vdW-DF2": -1.91, "r²SCAN+rVV10": -2.12, "optB88-vdW": -2.2, "BEEF-vdW": -1.57}, {"member": "R = 1H,1H,2H,2H-perfluorodecyl", "note": "One of the face's O has moved by 2.4 Å under the layer, and the values include that change of the face.", "rev-vdW-DF2": -1.9, "r²SCAN+rVV10": -2.34, "optB88-vdW": -2.47, "BEEF-vdW": -1.81}, {"member": "R = dodecyl", "note": "One of the face's O has moved by 2.4 Å under the layer, and the values include that change of the face.", "rev-vdW-DF2": -2.24, "r²SCAN+rVV10": -2.44, "optB88-vdW": -2.67, "BEEF-vdW": -1.86}, {"member": "R = octadecyl", "note": "One of the face's O has moved by 2.4 Å under the layer, and the values include that change of the face.", "rev-vdW-DF2": -2.74, "r²SCAN+rVV10": -2.94, "optB88-vdW": -3.38, "BEEF-vdW": -2.26}], "agreement": {"margin": 0.1, "all methods": {"on_each_member's_sign": {"agree": 6, "disagree": 0}, "on_each_pair's_order": {"agree": 13, "disagree": 0, "too_close_to_tell": 2}}, "r²SCAN+rVV10 against rev-vdW-DF2": {"on_each_member's_sign": {"agree": 6, "disagree": 0}, "on_each_pair's_order": {"agree": 13, "disagree": 0, "too_close_to_tell": 2}, "mean_difference": -0.25, "mean_absolute_difference_as_percent_of_the_mean_size": 12.3, "mean_absolute_difference_in_changes_between_members_as_percent_of_their_mean_size": 18.4}, "optB88-vdW against rev-vdW-DF2": {"on_each_member's_sign": {"agree": 6, "disagree": 0}, "on_each_pair's_order": {"agree": 14, "disagree": 0, "too_close_to_tell": 1}, "mean_difference": -0.375, "mean_absolute_difference_as_percent_of_the_mean_size": 18.5, "mean_absolute_difference_in_changes_between_members_as_percent_of_their_mean_size": 53.4}, "BEEF-vdW against rev-vdW-DF2": {"on_each_member's_sign": {"agree": 6, "disagree": 0}, "on_each_pair's_order": {"agree": 13, "disagree": 0, "too_close_to_tell": 2}, "mean_difference": 0.322, "mean_absolute_difference_as_percent_of_the_mean_size": 15.9, "mean_absolute_difference_in_changes_between_members_as_percent_of_their_mean_size": 30.5}}}, {"quantity": "the change of work function, in eV", "methods_and_checks": ["Plane-wave PAW DFT in VASP 6.6.1, at 0 K with no vibrations. rev-vdW-DF2 relaxed the structures, and r²SCAN+rVV10, optB88-vdW and BEEF-vdW are single points on those. These calculations missed our marks against measured monolayers, as their changes of work function are off by 69 to 87%, mostly too negative, and their energies are unchecked. A second, harder search of 55 random layers found a packing over 0.1 eV lower for 3 of them, by up to 0.3 eV (16%). It moved their changes of work function, which depend strongly on the packing, by about 0.14 eV (12%) on average, and by up to 1.6 eV."], "members": [{"member": "R = butyl", "note": "One of the face's O has moved by 2.4 Å under the layer, and the values include that change of the face.", "rev-vdW-DF2": -0.44, "r²SCAN+rVV10": -0.4, "optB88-vdW": -0.42, "BEEF-vdW": -0.33}, {"member": "R = phenyl", "note": "One of the face's O has moved by 2.4 Å under the layer, and the values include that change of the face.", "rev-vdW-DF2": 0.14, "r²SCAN+rVV10": 0.2, "optB88-vdW": 0.16, "BEEF-vdW": 0.26}, {"member": "R = octyl", "note": "One of the face's O has moved by 2.4 Å under the layer, and the values include that change of the face.", "rev-vdW-DF2": -0.43, "r²SCAN+rVV10": -0.38, "optB88-vdW": -0.41, "BEEF-vdW": -0.32}, {"member": "R = 1H,1H,2H,2H-perfluorodecyl", "note": "One of the face's O has moved by 2.4 Å under the layer, and the values include that change of the face.", "rev-vdW-DF2": 1.31, "r²SCAN+rVV10": 1.38, "optB88-vdW": 1.34, "BEEF-vdW": 1.44}, {"member": "R = dodecyl", "note": "One of the face's O has moved by 2.4 Å under the layer, and the values include that change of the face.", "rev-vdW-DF2": -0.46, "r²SCAN+rVV10": -0.41, "optB88-vdW": -0.44, "BEEF-vdW": -0.35}, {"member": "R = octadecyl", "note": "One of the face's O has moved by 2.4 Å under the layer, and the values include that change of the face.", "rev-vdW-DF2": -0.47, "r²SCAN+rVV10": -0.42, "optB88-vdW": -0.44, "BEEF-vdW": -0.36}], "agreement": {"margin": 0.3, "all methods": {"on_each_member's_sign": {"agree": 5, "disagree": 0, "too_close_to_tell": 1}, "on_each_pair's_order": {"agree": 9, "disagree": 0, "too_close_to_tell": 6}}, "r²SCAN+rVV10 against rev-vdW-DF2": {"on_each_member's_sign": {"agree": 5, "disagree": 0, "too_close_to_tell": 1}, "on_each_pair's_order": {"agree": 9, "disagree": 0, "too_close_to_tell": 6}, "mean_difference": 0.0533, "mean_absolute_difference_as_percent_of_the_mean_size": 9.8, "mean_absolute_difference_in_changes_between_members_as_percent_of_their_mean_size": 1.7}, "optB88-vdW against rev-vdW-DF2": {"on_each_member's_sign": {"agree": 5, "disagree": 0, "too_close_to_tell": 1}, "on_each_pair's_order": {"agree": 9, "disagree": 0, "too_close_to_tell": 6}, "mean_difference": 0.0233, "mean_absolute_difference_as_percent_of_the_mean_size": 4.3, "mean_absolute_difference_in_changes_between_members_as_percent_of_their_mean_size": 0.7}, "BEEF-vdW against rev-vdW-DF2": {"on_each_member's_sign": {"agree": 5, "disagree": 0, "too_close_to_tell": 1}, "on_each_pair's_order": {"agree": 9, "disagree": 0, "too_close_to_tell": 6}, "mean_difference": 0.115, "mean_absolute_difference_as_percent_of_the_mean_size": 21.2, "mean_absolute_difference_in_changes_between_members_as_percent_of_their_mean_size": 1.2}}}]}